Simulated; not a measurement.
{"material": "Pa-3 SrN₂O₆(100) on F-43m GaAs(100)", "family": "junctions of semiconductors and insulators", "design": {"substrate": "GaAs", "film": "SrN2O6", "fit": 1}, "method": "One abrupt interface between two stoichiometric slabs in vacuum, at 0 K, with the film strained to the substrate. Indices are on the axes of each space group's standard setting. Each crystal was relaxed beforehand in r²SCAN+rVV10 in VASP. The learned potential PET-MAD ranked its faces and endings, and with D3 chose the arrangement, and but for magnetic metals and some other magnets set the film's thinning and inner displacements and each slab's far face, which DFT holds as they are. r²SCAN+rVV10 in our DFT code (PAW, 480 eV, dipole correction) relaxed up to 6 Å on each side of the interface, and the same atoms of each slab alone, for up to three pairs of endings. The values are those of the pair with the highest work of separation less the cost of its two cuts, which is the potential's less what the bare slabs gain in DFT. Band edges are those of the unstrained bulk crystals in HSE06, plus any spin–orbit shift from r²SCAN in VASP, lined up by the atoms' potentials in each slab's middle, and followed to the interface along any field there.", "check_against_measurements": {"summary": "The valence offsets were compared with published measurements on 103 pairs, whatever face was measured, and the conduction offsets on 40, many of them derived from measured gaps. They were 0.91 and 0.93 eV off (root mean square). Half of the valence offsets were within 0.38 eV, but 19 missed by over 1 eV, and the worst by 3.9 eV. Sorted afterwards, those with a face that is said to be made neutral by a partly filled plane, or with a warning of a field, did no better than predicting no change, and those with a gap of over 6 eV were about 1.2 eV off. The work and the dipole are unchecked. About a fifth of the library was added after this comparison: most of its magnets, ordered alloys and semimetals, every crystal of over 24 atoms, and those with Pr, Nd or a noble gas.", "properties": {"valence offset": {"bar": "missed, with a mean error in a change of 0.92 eV, against a bar of 0.35 and 1.76 for predicting no change", "least_change_taken_as_resolved": "0.95 eV"}, "conduction offset": {"bar": "missed, with a mean error in a change of 0.70 eV, against a bar of 0.35 and 1.42 for predicting no change", "least_change_taken_as_resolved": "0.95 eV"}}}, "known_limit": "Our DFT code often warns that a k-mesh, which is shifted off Γ, lacks the crystal's symmetry. For 107 bulk crystals with that warning, the HSE06 gaps were within 0.1 eV of VASP's. Its effect on the slabs is untested.", "warnings": ["Only those faces of SrN₂O₆ that have small cells were tried, so it may have one of lower energy.", "Nothing tests how far the two crystals would react in time, or whether this interface could be grown. Other faces, endings or oxygen contents can give very different values."], "caution": "Some of these results are doubtful; see the notes after them.", "substrate": {"formula": "GaAs", "space_group": "F-43m", "lattice_lengths_A": [5.65, 5.65, 5.65], "face": "(100)", "cells_in_the_ending": 2, "outer_planes_before_relaxing": "Ga, As₂ at 1.4 Å, Ga₂ at 2.8 Å", "on_the_relaxed_bare_face": "each element's outermost atom lies at a depth of 0.0 Å for Ga and 0.1 Å for As", "hse06_gap_eV": 1.31, "r2scan_rvv10_gap_without_spin_orbit_coupling_eV": 1.02, "spin_orbit_coupling_included": true, "bare_ionisation_energy_eV": 4.86, "bare_electron_affinity_eV": 3.56}, "film": {"formula": "SrN2O6", "space_group": "Pa-3", "lattice_lengths_A": [7.684, 7.684, 7.684], "face": "(100)", "cells_in_the_ending": 1, "outer_planes_before_relaxing": "O₄, N₂ at 0.5 Å, Sr₂O₂ at 1.7 Å, O₂ at 1.9 Å", "on_the_relaxed_bare_face": "each element's outermost atom lies at a depth of 0.0 Å for O, 0.6 Å for N and 1.8 Å for Sr", "note": "The lattice lengths are the unstrained crystal's, and the bare levels the strained film's.", "hse06_gap_eV": 5.78, "r2scan_rvv10_gap_without_spin_orbit_coupling_eV": 4.31, "spin_orbit_coupling_included": true, "bare_ionisation_energy_eV": 9.48, "bare_electron_affinity_eV": 3.69}, "fit": "1 cell of SrN₂O₆(100) on 4 of GaAs(100), with [010] along [01-1], in 63.8 Å² and 154 atoms; the film is strained by +4.0% and +4.0% in the plane and −4.4% along its normal", "values": {"valence_offset_eV": -4.58, "conduction_offset_eV": -0.11, "work_of_separation_J_per_m2": 0.33, "shortest_distance_across_A": 2.27, "interface_dipole_eV": 0.03, "alignment": "between types I and II, as the two conduction edges are nearly level"}, "standard_errors": {}, "definitions": {"valence_offset_eV": "The film's valence edge less the substrate's.", "conduction_offset_eV": "The film's conduction edge less the substrate's.", "work_of_separation_J_per_m2": "The energy to part the interface into two relaxed slabs, with the film still strained.", "shortest_distance_across_A": "The shortest distance between an atom of the substrate and one of the film.", "interface_dipole_eV": "How far joining raises the film's levels against the substrate's, from where a common vacuum level puts them."}, "search": ["the learned potential PET-MAD, with D3's dispersion, relaxed 32 placings of 2 pairs of endings, and has a work of separation of 0.40 J/m² for this one", "GaAs(100) is made neutral by a partly filled outer plane, and ends, before relaxing and in 2 cells of its face, in Ga, As₂ at 1.4 Å, Ga₂ at 2.8 Å", "SrN₂O₆ ends, before relaxing and in one cell of its face, in O₄, N₂ at 0.5 Å, Sr₂O₂ at 1.7 Å, O₂ at 1.9 Å"], "other_endings": ["in the same DFT with GaAs ending in As, Ga₂ at 1.4 Å, As₂ at 2.8 Å, which ranks 0.12 J/m² behind: valence offset −4.42 eV, conduction offset +0.06 eV, dipole −0.92 eV and work of separation 0.58 J/m², with a bare ionisation energy of 5.98 eV for GaAs and O–Ga nearest across (its joined cell's furthest atom, of O, moved 3.14 Å; less sure, for states deep in a bare slab's gap and a rearranged joined cell)"], "bonding": "shortest distance across 2.27 Å (O–Ga, the film's atom first); contacts within 1.17 times their covalent radii and 0.7 Å of both atoms' shortest: Sr–As 3.1 per nm² at 3.57–3.64 Å", "structure": {"cell_A": [[0.0, 7.99, 0.0], [-7.99, 0.0, 0.0], [0.0, 0.0, 53.76]], "symbols": "Ga As As Ga Ga As As Ga Ga As As Ga Ga As As Ga Ga As As Ga Ga As As Ga Ga As As Ga Ga As As Ga Ga As As Ga Ga As As Ga Ga As As Ga Ga As As Ga Ga As As Ga Ga As As Ga Ga As As Ga Ga As As Ga O O O O N N O O Sr Sr O O N N O O O O O O O O N N O O Sr Sr O O N N O O O O O O O O N N O O Sr Sr O O N N O O O O O O O O N N O O Sr Sr O O N N O O O O O O O O N N O O Sr Sr O O N N O O O O", "substrate_atoms": 64, "positions_from_the_learned_potential_A": [[-7.99, 7.99, 6.66], [-0.0, 5.7, 6.76], [-0.01, 2.29, 6.76], [-2.0, 5.99, 8.27], [-2.0, 2.0, 8.27], [-2.0, 3.99, 9.71], [-5.99, 3.99, 9.71], [-3.99, 3.99, 11.12], [-0.0, 3.99, 11.12], [-0.0, 5.99, 12.53], [-0.0, 2.0, 12.53], [-2.0, 5.99, 13.95], [-2.0, 2.0, 13.95], [-2.0, 3.99, 15.36], [-5.99, 3.99, 15.36], [-7.99, 0.0, 16.77], [-7.99, 3.99, 16.77], [-0.0, 5.99, 18.18], [-0.0, 2.0, 18.18], [-2.0, 5.99, 19.6], [-2.0, 2.0, 19.6], [-2.0, 3.99, 21.01], [-5.99, 3.99, 21.01], [-0.0, 0.01, 22.45], [-7.99, 3.99, 22.43], [-7.98, 5.98, 23.81], [-0.02, 2.02, 23.83], [-6.02, 1.99, 25.29], [-2.0, 2.01, 25.32], [-2.28, 4.06, 26.75], [-5.69, 4.0, 26.74], [-7.97, 3.95, 27.21], [-3.99, 3.99, 6.66], [-4.0, 1.71, 6.76], [-4.0, 6.28, 6.76], [-6.0, 2.0, 8.27], [-6.0, 5.99, 8.27], [-6.0, 7.99, 9.71], [-2.0, 7.99, 9.71], [-7.99, 0.0, 11.12], [-3.99, 0.0, 11.12], [-3.99, 2.0, 12.53], [-3.99, 5.99, 12.53], [-5.99, 2.0, 13.95], [-5.99, 5.99, 13.95], [-5.99, 0.0, 15.36], [-2.0, 0.0, 15.36], [-3.99, 3.99, 16.77], [-3.99, 0.0, 16.77], [-3.99, 2.0, 18.18], [-3.99, 5.99, 18.18], [-5.99, 2.0, 19.6], [-5.99, 5.99, 19.6], [-5.99, 0.0, 21.01], [-2.0, 0.0, 21.01], [-4.0, 3.99, 22.45], [-3.99, 0.01, 22.44], [-4.0, 1.99, 23.86], [-3.99, 6.0, 23.82], [-1.98, 6.01, 25.25], [-5.99, 5.97, 25.26], [-6.29, 7.95, 26.71], [-1.68, 7.97, 26.71], [-3.98, 0.06, 27.19], [-5.93, 5.71, 47.1], [-1.93, 5.45, 47.08], [-4.58, 4.02, 46.89], [-0.58, 7.14, 46.89], [-1.02, 6.05, 46.5], [-5.02, 5.11, 46.51], [-0.53, 5.53, 45.45], [-4.52, 5.64, 45.45], [-2.56, 3.7, 45.23], [-6.56, 7.46, 45.23], [-4.23, 1.34, 45.32], [-0.24, 1.83, 45.31], [-3.79, 0.86, 44.25], [-7.79, 2.31, 44.24], [-0.37, 3.29, 43.7], [-4.36, 7.87, 43.71], [-6.77, 1.83, 43.7], [-2.77, 1.35, 43.71], [-2.77, 5.31, 43.17], [-6.77, 5.86, 43.16], [-0.37, 7.34, 43.16], [-4.35, 3.83, 43.16], [-7.84, 6.31, 42.68], [-3.84, 4.86, 42.68], [-0.38, 5.72, 41.72], [-4.38, 5.46, 41.74], [-6.61, 3.59, 41.58], [-2.62, 7.58, 41.58], [-4.85, 1.46, 41.44], [-0.85, 1.72, 41.44], [-5.37, 0.87, 40.47], [-1.36, 2.31, 40.46], [-4.84, 7.81, 40.02], [-0.84, 3.37, 40.01], [-2.42, 1.86, 39.93], [-6.42, 1.32, 39.93], [-6.42, 5.31, 39.56], [-2.42, 5.86, 39.57], [-4.84, 3.8, 39.48], [-0.84, 7.36, 39.49], [-1.37, 6.31, 39.04], [-5.37, 4.86, 39.03], [-0.85, 5.71, 38.06], [-4.85, 5.46, 38.06], [-2.62, 3.59, 37.91], [-6.61, 7.58, 37.91], [-4.38, 1.47, 37.77], [-0.38, 1.72, 37.77], [-3.87, 0.87, 36.8], [-7.85, 2.32, 36.8], [-0.4, 3.37, 36.34], [-4.39, 7.8, 36.34], [-6.8, 1.86, 36.26], [-2.81, 1.32, 36.26], [-2.81, 5.32, 35.9], [-6.8, 5.86, 35.89], [-0.39, 7.37, 35.81], [-4.39, 3.81, 35.82], [-7.86, 6.32, 35.35], [-3.86, 4.86, 35.37], [-0.38, 5.72, 34.38], [-4.38, 5.46, 34.39], [-6.61, 3.59, 34.24], [-2.62, 7.58, 34.24], [-4.91, 1.46, 33.97], [-0.69, 1.73, 34.02], [-5.43, 0.82, 33.04], [-1.26, 2.33, 33.1], [-4.97, 7.69, 32.7], [-0.73, 3.33, 32.55], [-2.38, 1.94, 32.69], [-6.42, 1.29, 32.42], [-6.46, 5.17, 32.0], [-2.46, 5.88, 32.07], [-4.77, 3.82, 32.08], [-0.85, 7.33, 32.1], [-1.43, 6.37, 31.55], [-5.39, 4.74, 31.51], [-0.97, 5.88, 30.48], [-4.94, 5.25, 30.45], [-2.56, 3.66, 30.61], [-6.65, 7.41, 30.62], [-4.01, 1.51, 30.77], [-0.63, 1.4, 30.22], [-3.97, 1.07, 29.64], [-7.81, 2.16, 29.66], [-0.24, 3.32, 29.31], [-4.27, 7.84, 29.39], [-6.65, 1.82, 29.45], [-3.65, 1.8, 28.66]], "relaxed_positions_A": [[-7.99, 7.99, 6.66], [-0.0, 5.7, 6.76], [-0.01, 2.29, 6.76], [-2.0, 5.99, 8.27], [-2.0, 2.0, 8.27], [-2.0, 3.99, 9.71], [-5.99, 3.99, 9.71], [-3.99, 3.99, 11.12], [0.0, 3.99, 11.12], [0.0, 5.99, 12.53], [0.0, 2.0, 12.53], [-2.0, 5.99, 13.95], [-2.0, 2.0, 13.95], [-2.0, 3.99, 15.36], [-5.99, 3.99, 15.36], [-7.99, 0.0, 16.77], [-7.99, 3.99, 16.77], [0.0, 5.99, 18.18], [0.0, 2.0, 18.18], [-2.0, 5.99, 19.6], [-2.0, 2.0, 19.6], [-2.0, 3.99, 21.01], [-5.99, 3.99, 21.01], [0.0, -0.0, 22.44], [-7.99, 3.98, 22.41], [-7.98, 5.96, 23.81], [-0.01, 2.01, 23.85], [-6.01, 2.0, 25.3], [-1.98, 1.96, 25.33], [-2.26, 4.04, 26.79], [-5.65, 4.02, 26.79], [-7.94, 4.04, 27.08], [-3.99, 3.99, 6.66], [-4.0, 1.71, 6.76], [-4.0, 6.28, 6.76], [-6.0, 2.0, 8.27], [-6.0, 5.99, 8.27], [-6.0, 7.99, 9.71], [-2.0, 7.99, 9.71], [-7.99, 0.0, 11.12], [-3.99, 0.0, 11.12], [-3.99, 2.0, 12.53], [-3.99, 5.99, 12.53], [-5.99, 2.0, 13.95], [-5.99, 5.99, 13.95], [-5.99, 0.0, 15.36], [-2.0, 0.0, 15.36], [-3.99, 3.99, 16.77], [-3.99, 0.0, 16.77], [-3.99, 2.0, 18.18], [-3.99, 5.99, 18.18], [-5.99, 2.0, 19.6], [-5.99, 5.99, 19.6], [-5.99, 0.0, 21.01], [-2.0, 0.0, 21.01], [-3.99, 3.99, 22.44], [-3.99, 0.01, 22.43], [-3.99, 1.99, 23.88], [-3.98, 6.0, 23.83], [-1.97, 6.01, 25.24], [-5.98, 5.98, 25.25], [-6.28, 7.94, 26.75], [-1.65, 7.93, 26.78], [-3.96, 0.04, 27.14], [-6.0, 5.73, 46.86], [-2.0, 5.47, 46.85], [-4.65, 4.03, 46.66], [-0.66, 7.16, 46.66], [-1.09, 6.07, 46.27], [-5.09, 5.13, 46.27], [-0.6, 5.54, 45.22], [-4.59, 5.65, 45.22], [-2.63, 3.71, 45.0], [-6.63, 7.48, 45.0], [-4.3, 1.36, 45.09], [-0.31, 1.85, 45.07], [-3.86, 0.87, 44.02], [-7.86, 2.33, 44.01], [-0.44, 3.3, 43.47], [-4.43, 7.89, 43.48], [-6.84, 1.84, 43.47], [-2.84, 1.37, 43.47], [-2.84, 5.33, 42.94], [-6.84, 5.88, 42.93], [-0.44, 7.36, 42.92], [-4.42, 3.84, 42.92], [-7.91, 6.32, 42.44], [-3.91, 4.88, 42.45], [-0.45, 5.73, 41.49], [-4.45, 5.47, 41.5], [-6.68, 3.6, 41.35], [-2.69, 7.6, 41.35], [-4.92, 1.47, 41.2], [-0.92, 1.73, 41.2], [-5.44, 0.88, 40.23], [-1.43, 2.33, 40.23], [-4.91, 7.82, 39.78], [-0.91, 3.38, 39.78], [-2.49, 1.88, 39.7], [-6.5, 1.34, 39.7], [-6.49, 5.33, 39.33], [-2.49, 5.87, 39.33], [-4.91, 3.82, 39.25], [-0.91, 7.38, 39.25], [-1.44, 6.32, 38.8], [-5.44, 4.87, 38.79], [-0.92, 5.73, 37.83], [-4.92, 5.47, 37.82], [-2.69, 3.6, 37.68], [-6.68, 7.6, 37.68], [-4.45, 1.48, 37.54], [-0.45, 1.74, 37.53], [-3.94, 0.89, 36.56], [-7.92, 2.34, 36.56], [-0.47, 3.39, 36.11], [-4.46, 7.82, 36.1], [-6.87, 1.88, 36.03], [-2.88, 1.33, 36.03], [-2.88, 5.33, 35.66], [-6.87, 5.88, 35.66], [-0.46, 7.38, 35.58], [-4.46, 3.82, 35.58], [-7.93, 6.33, 35.12], [-3.93, 4.88, 35.13], [-0.45, 5.73, 34.15], [-4.45, 5.47, 34.16], [-6.68, 3.6, 34.01], [-2.69, 7.6, 34.01], [-4.99, 1.45, 33.8], [-0.78, 1.76, 33.88], [-5.53, 0.79, 32.89], [-1.37, 2.38, 32.97], [-5.06, 7.67, 32.54], [-0.83, 3.39, 32.43], [-2.49, 2.0, 32.58], [-6.55, 1.24, 32.3], [-6.59, 5.23, 31.82], [-2.58, 5.91, 31.88], [-4.91, 3.85, 31.89], [-0.99, 7.38, 31.92], [-1.56, 6.42, 31.35], [-5.52, 4.78, 31.32], [-1.12, 5.97, 30.27], [-5.08, 5.27, 30.26], [-2.67, 3.69, 30.32], [-6.81, 7.45, 30.32], [-4.07, 1.55, 30.72], [-0.71, 1.5, 30.09], [-4.03, 1.05, 29.6], [-7.82, 2.32, 29.7], [-0.18, 3.51, 29.46], [-4.3, 7.82, 29.41], [-6.65, 1.95, 29.53], [-3.71, 1.75, 28.6]], "largest_force_eV_per_A": 0.088}, "notes_on_the_results": {"warnings": ["GaAs's bare levels, and so the dipole, are those of its partly filled plane, and may be far from a real surface's. So may the line-up, where the crystals hardly bond."]}, "run_times": ["structure search with the learned potential PET-MAD and D3 (154 atoms): 478 s on 16 vCPUs (Intel Xeon).", "r²SCAN+rVV10 potentials and edges of a bulk crystal in our DFT code, 2 runs (2 to 36 atoms): 6 to 9 s each on 16 vCPUs (AMD EPYC, Intel Xeon).", "HSE06 band edges of a bulk crystal in our DFT code (2 atoms): 11 s on 16 vCPUs (Intel Xeon).", "HSE06 band edges of a bulk crystal in our DFT code (36 atoms): 16 s on 60 vCPUs (AMD EPYC).", "r²SCAN+rVV10 relaxation of a slab in our DFT code, 6 runs (64 to 154 atoms): 69 to 2,456 s each on 16 vCPUs (AMD EPYC, Intel Xeon).", "r²SCAN+rVV10 single point of a slab in our DFT code, 5 runs (64 to 154 atoms): 53 to 493 s each on 16 vCPUs (AMD EPYC)."]}